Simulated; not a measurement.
{"material": "perovskite AgTaO₃, stress-free", "wanted": "its energy against competing phases", "series": ["perovskite ATaO₃, stress-free: A changes", "perovskite AgMO₃, stress-free: M changes"], "method": "Plane-wave PAW DFT in VASP 6.6.1 (a patched build, r10 and r13), at 0 K and without spin, in a neutral periodic cell, Ag₄Ta₄O₁₂. It has a cutoff of 600 eV, mostly the GW potentials, a correction for Pulay stress, and 16 k-points, moved a quarter of a step off Γ. The learned potential PET-MAD searched for distortions from 34 shaken starts, and PBEsol relaxed its lowest minimum. Each functional relaxed the atoms and the lattice itself, and went on downhill wherever a vibration at Γ was unstable, alone or with a strain, whose stiffness was taken from the learned potential. So only distortions with this cell's period were tried. Each other phase has its own search and relaxations, in a cell and on a k-mesh of its own. The ilmenite-type, 4H hexagonal and defect-pyrochlore cells had no test of their vibrations in DFT. Since the functionals then had different forms of the ilmenite-type cell, r²SCAN+rVV10, PBEsol and the LDA each relaxed another functional's form too. That gave no minimum of this phase over 0.5 meV per formula unit below the one that each functional already had, which may be such a form itself. HSE06's energies are for the r²SCAN+rVV10 structures, as PBEsol's on a fine k-mesh plus the hybrid's change from it on a coarse one.", "definitions": "A formula unit is that of the undoped host, AgTaO₃, with its share of any added or missing atoms. Energies have no zero-point or thermal part, and no surfaces. A cell's framework is the bonds of the cations on Ta's sites, up to 1.3 times each one's mean length. The cell counts as its phase while it keeps most of the ideal framework's bonds, gains few others, and keeps roughly its shape, so it may be tilted, distorted, or rebuilt around a dopant. Coordinations are Hoppe's effective ones.", "known_errors": ["These energies have no check against measurements for such oxides.", "In four cases, finer k-meshes moved these energies by up to 1.5 meV per formula unit (6% of that difference), and HSE06's by up to 4 meV (1% of that one).", "The learned potential slightly favours polar forms. Of the first 135 cells that were searched again from another seed, two ended lower, by 1 and 4 meV per formula unit. "], "doubts": ["Some of these results are doubtful; see the notes after them."], "the ilmenite-type phase's energy over the perovskite one's, in meV per formula unit": {"r²SCAN+rVV10": 214.3, "PBEsol": 54.2, "LDA": 147.5, "HSE06": 4.4, "methods_agree_on_the_sign": "yes"}, "the 4H hexagonal phase's energy over the perovskite one's, in meV per formula unit": {"r²SCAN+rVV10": 589.6, "PBEsol": 341.4, "LDA": 425.8, "HSE06": 328.7, "methods_agree_on_the_sign": "yes"}, "the defect-pyrochlore phase's energy over the perovskite one's, in meV per formula unit": {"r²SCAN+rVV10": 368.9, "PBEsol": 281.8, "LDA": 431.7, "HSE06": 137.4, "methods_agree_on_the_sign": "yes"}, "each_phase_in_r²SCAN+rVV10": {"perovskite": {"space_group": "R-3c", "a_b_c_A": [3.916, 3.916, 3.917], "volume_per_formula_unit_A3": 60.05, "mean_bond_A_and_coordination": {"Ag": [2.627, 8.7], "Ta": [1.987, 6.0]}, "framework's_bonds": {"ideal": 24, "lost": 0, "new": 0}, "largest_shift_from_an_ideal_site_A": 0.34, "HSE06_gap_eV": 3.41}, "ilmenite-type": {"space_group": "P-1", "a_b_c_A": [5.348, 5.348, 16.216], "volume_per_formula_unit_A3": 66.93, "mean_bond_A_and_coordination": {"Ag": [2.464, 5.7], "Ta": [1.982, 5.7]}, "framework's_bonds": {"ideal": 12, "lost": 0, "new": 0}, "largest_shift_from_an_ideal_site_A": 0.1, "HSE06_gap_eV": 4.06}, "4H hexagonal": {"space_group": "P-62c", "a_b_c_A": [5.799, 5.799, 9.671], "volume_per_formula_unit_A3": 70.41, "mean_bond_A_and_coordination": {"Ag": [2.257, 3.3], "Ta": [1.988, 5.9]}, "framework's_bonds": {"ideal": 24, "lost": 0, "new": 0}, "largest_shift_from_an_ideal_site_A": 2.42, "HSE06_gap_eV": 2.35}, "defect-pyrochlore": {"space_group": "F-43m", "a_b_c_A": [10.383, 10.383, 10.383], "volume_per_formula_unit_A3": 69.97, "mean_bond_A_and_coordination": {"Ag": [2.64, 5.8], "Ta": [1.97, 6.0]}, "framework's_bonds": {"ideal": 24, "lost": 0, "new": 0}, "largest_shift_from_an_ideal_site_A": 0.39, "HSE06_gap_eV": 2.0}}, "notes_on_the_results": {"doubts": ["The ilmenite-type cell ends in another form in r²SCAN+rVV10 than in PBEsol and the LDA, so their values are for different structures, in which some distances differ by about 1.3 Å or more, even at one volume.", "The ilmenite-type cell is at the edge of what counts as that phase, since in PBEsol its bonds or its shape have changed by more than the search itself allowed."]}, "run_times": ["a search with the learned potential PET-MAD, 4 runs (10 to 20 atoms): 56 to 103 s each on 16 vCPUs (AMD EPYC).", "PBEsol relaxation in VASP, 10 runs (10 to 20 atoms): 94 to 377 s each on 16 vCPUs (AMD EPYC, Intel Xeon).", "PBEsol forces on displaced atoms in VASP, 2 runs (20 atoms): 629 to 920 s each on 16 vCPUs (AMD EPYC, Intel Xeon).", "r²SCAN+rVV10 relaxation in VASP, 5 runs (10 to 20 atoms): 512 to 1,110 s each on 16 vCPUs (AMD EPYC, Intel Xeon).", "PBEsol permittivity and Born charges by perturbation theory in VASP, 2 runs (20 atoms): 798 to 850 s each on 16 vCPUs (AMD EPYC).", "r²SCAN+rVV10 forces on displaced atoms in VASP, 3 runs (20 atoms): 981 to 1,174 s each on 16 vCPUs (AMD EPYC).", "LDA relaxation in VASP, 5 runs (10 to 20 atoms): 68 to 481 s each on 16 vCPUs (AMD EPYC, Intel Xeon).", "LDA forces on displaced atoms in VASP (20 atoms): 944 s on 16 vCPUs (AMD EPYC).", "r²SCAN+rVV10 relaxation under constant forces in VASP, 2 runs (20 atoms): 599 to 1,403 s each on 16 vCPUs (AMD EPYC, Intel Xeon).", "r²SCAN+rVV10 levels on a fine mesh in VASP (20 atoms): 498 s on 16 vCPUs (AMD EPYC).", "PBEsol relaxation under constant forces in VASP (20 atoms): 333 s on 16 vCPUs (Intel Xeon).", "PBEsol levels on a fine mesh in VASP, 5 runs (10 to 20 atoms): 77 to 473 s each on 16 vCPUs (AMD EPYC).", "LDA permittivity and Born charges by perturbation theory in VASP (20 atoms): 984 s on 16 vCPUs (AMD EPYC).", "LDA relaxation under constant forces in VASP (20 atoms): 320 s on 16 vCPUs (AMD EPYC).", "LDA levels on a fine mesh in VASP (20 atoms): 271 s on 16 vCPUs (AMD EPYC).", "HSE06 single point in VASP, 4 runs (10 to 20 atoms): 874 to 2,200 s each on 32 vCPUs (AMD EPYC, Intel Xeon).", "dielectric-dependent hybrid single point in VASP (20 atoms): 656 s on 32 vCPUs (Intel Xeon)."]}